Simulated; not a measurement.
{"film": "amorphous In–Sn oxide (In:Sn = 5:1)", "defect": "one H in an oxygen vacancy", "series": "Single H atoms in oxygen vacancies in amorphous In–Sn oxide (In:Sn = 5:1), from site to site", "method": "Plane-wave PAW DFT in our DFT code, at the one k-point (¼, ¼, ¼) and at the film's own fixed lattice. r²SCAN found the structures, with the middle of a smooth cutoff at 330 eV in the searches and then at 540 eV. HSE06, DD-PBE0 and HISS are single points at those structures, at 510 eV. DD-PBE0 has 1/ε∞ = 0.242 of exact exchange, by the film's calculated ε∞, and HISS is a double range-separated hybrid. An even number of electrons was relaxed without spin, and then tested for a lower magnetic state in r²SCAN, but in the hybrids only at saddles with a narrow gap. \"HSE06, relaxed\" is no single point, but has each structure converged again in HSE06. At each charge DFT relaxed starting structures about the site, and for a full shell that stayed there a learned potential proposed more. The lowest form at the site was taken, which needn't be the lowest in the cell. Where hops were searched, it then settled, step by step, into any lower minimum that it reaches with its electrons kept, either over less than 0.2 eV or, if that minimum is no hop away, by a way no higher than its lowest hop. Values are for the settled form unless they say otherwise. Only forms with the H on metal were searched, and a hydroxyl beside trapped electrons may lie lower, as one did by 1.1 eV in r²SCAN in a cell of amorphous SnO₂. Further electrons count as the defect's if a metal within 4.2 Å of the H has a good share of them, so their trap may be a new bond beside it. Some starts at −1 moved metals, an O or the H by 1 to 3 Å to make room for one, and how fast such a form arises is unknown. The learned potential followed up only the first round of those starts, and only where that gave a new or lower form. A hop moves an O or H by over 1.5 Å to another site, or changes what an H is bonded to. It keeps any trapped electrons at every minimum and saddle on its way, and in r²SCAN has a barrier back of at least 0.15 eV. Its barrier is r²SCAN's highest saddle over the start, with no zero-point energy or correction for images. Where it has several, those within 0.1 eV of that one were tested too, and some lower ones, as where its prefactor is large. Its rate adds the waiting time over any of them that lengthens the wait by a quarter or more in some method. An untested one may still be the slowest. A rate is along that one way, and counts no time in any minimum but the start. A hop's end may fall further. A single hop may be undone, so these aren't the activation energies of diffusion. Climbing-image nudged elastic bands (NEBs) ran towards the likeliest neighbouring minima. A saddle was sought at each hump, and any that converged was relaxed down both sides, until saddles, or NEBs with no hump, joined the two ends, or a few rounds had run. The lowest hops found are given, with each sort of end in turn. Rates are from harmonic transition-state theory with quantum modes and no thermal expansion, times Skodje and Truhlar's tunnelling factor for a parabolic barrier. A prefactor is one saddle's rate divided by exp(−barrier/kT), so it includes the zero-point energy, which the barrier leaves out. Every method's rate has r²SCAN's prefactor, in which any other mode within 15 cm⁻¹ of zero counts as 15. The modes are the whole cell's, at the lower cutoff. Structures and charges are r²SCAN's. A metal counts as bonded to O and to H within 2.65 and 2.45 Å for In and 2.6 and 2.35 Å for Sn. A bond to O is broken or made if it passes that by 0.15 Å on both sides. Coordinates are in Å from the O, the vacant site, the H or the middle of two H.", "film's_making": "The film is modelled by 6 cubic and periodic cells of 155 atoms, with no surface and no hydrogen of their own. They're fully oxidised (In at +3, Sn at +4), so no cation dopes them, and they have no carriers. A learned potential cooled each from a melt, at 30 K/ps from 1,900 to 700 K, at no pressure. Its cations began mixed at random, and cells so small can't show whether they would separate. 3 more of this film's cells were dropped for beginning to crystallise. r²SCAN relaxed the cells to zero pressure, though a cube keeps a shear stress, mostly of 1 to 2 GPa, and aged them: it put a vacancy (neutral, and +2) or a proton at each O, or a hydride beside each metal atom, relaxed, undid that and relaxed again, and kept forms that were over 0.04 eV lower with no O–O or metal–metal bond. A wider search can still find lower ones. A sputtered or ALD film isn't made so, and its structure may differ.", "known_errors": "A random sample of defects was repeated, across some tens of amorphous oxides of In or Sn with various other cations. At the same structures, 55 r²SCAN barriers differed in VASP by 0.04 eV (root mean square; 5% of their mean). Against the RPA at the same structures, 227 barriers differed by 14% of their mean in r²SCAN, 8% in HSE06, 7% in DD-PBE0 and 18% in HISS (root mean squares). On average r²SCAN's were 7% lower, and HISS's 7% higher. The following tests are of the same methods in amorphous In–Ga–Zn oxides, and not in this film. At 34 sites r²SCAN's search was repeated with twice the effort and another seed. Of their 50 lowest barriers, 37 stayed within 0.05 eV. The rest moved by a median of 24%, and three several-fold, mostly as the defect began in another form. At the full cutoff and with opposite finite differences, 12 hops' r²SCAN prefactors moved by 0.08 of a decade (root mean square; 20%), but the harmonic approximation itself wasn't tested. Converged again in cells eight times as large, in r²SCAN at the lower cutoff, 61 barriers moved by 0.10 eV (root mean square; 12% of their mean), and most where the defect rearranges the film widely. Nine more had saddles whose filled level lay over r²SCAN's conduction edge or within 0.3 eV of it, and at least four of those ionised. Even with their electrons kept at the defect, the nine fell by 25% on average (17% in HSE06 at those structures), and two by over 75%.", "lab_check": "Nothing that this method gives for defects in this film has been checked against measurements. Against six measured amorphous oxides with Sn or Mg, HSE06's gaps were on average 31% too narrow, and HISS's and DD-PBE0's 12 and 15% off (root mean squares). What follows is of the same method in oxides of In, Ga and Zn alone. We found no measured barrier or rate that is known to be this defect's, so these values are unchecked. Models of films' anneals and transistors' drift that were built on like calculations have missed their tests against measurements.", "cell": {"atoms": "In50 Sn10 O95", "side_Å": 12.66, "film's_density_g/cm³": 6.92}, "site": "cell 5, site 86 (In2Sn), an O that was chosen at random, apart from its cell's others", "charges": [{"charge": "+1", "start": {"vacant_O_site_in_the_perfect_film": {"its_metals_(and_how_many_O_each_has)": "Sn at 2.03 Å (5 O), In at 2.06 Å (5 O), In at 2.11 Å (5 O)", "Bader_charge_e": -1.27, "electron's_potential_energy_over_the_mean_at_O_eV": -0.12}, "hydrogen_is": "H on metal", "hydrogen": [{"nearest_O_Å": 2.487, "its_metals": "In at 1.82 Å (4 O), Sn at 2.06 Å (4 O), In at 2.24 Å (5 O)", "Bader_charge_e": -0.46}]}, "search": "49 relaxations at neighbouring places, 39 NEBs and 53 saddles", "ionising": "It can give electrons to the conduction band, as it becomes a hydroxyl. In r²SCAN the lowest such way found has its top 1.32 eV over the start. That is only an upper bound, and has no rate, since the band lies well over its true edge at this k-point.", "hops": [{"hop": "from H on metal to a hydroxyl", "saddles_on_the_way": 1, "H_moves_Å": [2.87], "film's_change": {"furthest_move": "In by 0.61 Å", "move_over_0.5_Å": "1 In", "bonds_broken": "2 In–O", "bonds_made": "1 In–O"}, "saddle": {"its_unstable_mode_moves_most": "H", "hydrogen": [{"nearest_O_Å": 1.728, "its_metals": "In at 1.76 Å (4 O)", "Bader_charge_e": -0.14}], "atoms_within_3.5_Å_of_the_moving_H_xyz": "H 0.00 0.00 0.00; O 1.05 0.50 -1.28; In 0.34 -0.73 1.57; Sn -2.05 1.51 -0.17; O -2.15 0.04 -1.43; O -0.48 2.65 0.16; In 1.48 2.40 -0.69; O 2.82 -0.21 1.26; In 2.54 -0.76 -1.76; In -1.60 -2.05 -1.93; O -1.90 -2.70 0.10; O 0.49 -1.98 -2.60; O 1.25 -2.55 1.74; In -2.78 -1.36 1.44; O 0.57 0.28 3.40; O -3.14 0.69 1.27", "imaginary_wavenumber_cm⁻¹": 731}, "end": {"hydrogen_is": "a hydroxyl", "hydrogen": [{"nearest_O_Å": 0.972, "next_O_Å": 2.34, "between_those_O_Å": 3.18, "nearest_O's_metals": "In at 2.09 Å (5 O), In at 2.14 Å (5 O)", "Bader_charge_e": 0.6}], "trapped_electrons": {"of_the_highest_filled_level": "In with 3 O has 27% (and gains 0.77 e), Sn with 4 O has 8% (and gains 0.29 e)", "closest_of_those_metals": "In–Sn at 3.21 Å, against 3.66 in the perfect film"}}, "end_over_the_start_eV": {"r²SCAN": -0.67, "HSE06": -0.77, "DD-PBE0": -0.76, "HISS": -0.64, "HSE06, relaxed": -0.79}, "barrier_eV": {"r²SCAN": 0.9, "HSE06": 0.87, "DD-PBE0": 0.87, "HISS": 0.95, "HSE06, relaxed": 0.86}, "barrier's_range_across_methods": {"eV": 0.09, "percent_of_their_mean": 11}, "zero-point_change_eV": -0.05, "rates": {"100 °C": {"prefactor_THz": 140.0, "log10_of_the_rate_per_second": {"r²SCAN": 2.0, "HSE06": 2.4, "DD-PBE0": 2.4, "HISS": 1.3, "HSE06, relaxed": 2.5}, "range_in_decades": 1.3, "H's_rate_over_D's": 2.0}, "250 °C": {"prefactor_THz": 98.0, "log10_of_the_rate_per_second": {"r²SCAN": 5.3, "HSE06": 5.6, "DD-PBE0": 5.6, "HISS": 4.8, "HSE06, relaxed": 5.7}, "range_in_decades": 0.9, "H's_rate_over_D's": 1.7}, "400 °C": {"prefactor_THz": 85.0, "log10_of_the_rate_per_second": {"r²SCAN": 7.2, "HSE06": 7.4, "DD-PBE0": 7.4, "HISS": 6.8, "HSE06, relaxed": 7.5}, "range_in_decades": 0.7, "H's_rate_over_D's": 1.6}}}, {"hop": "from H on metal to a hydroxyl", "saddles_on_the_way": 3, "H_moves_Å": [3.63], "film's_change": {"furthest_move": "O by 1.15 Å", "move_over_0.5_Å": "2 O", "bonds_broken": "3 In–O", "bonds_made": "2 In–O"}, "saddle": {"its_unstable_mode_moves_most": "H", "hydrogen": [{"nearest_O_Å": 1.489, "its_metals": "In at 1.92 Å (4 O), Sn at 2.33 Å (4 O)", "Bader_charge_e": -0.04}], "atoms_within_3.5_Å_of_the_moving_H_xyz": "H 0.00 0.00 0.00; O -0.43 1.34 -0.48; In 0.55 -1.80 0.34; Sn 1.23 1.17 -1.60; O 1.07 -0.52 -2.53; In -2.19 -0.29 1.77; O -0.79 -1.74 2.20; O -1.43 -2.84 -0.06; O -1.94 1.69 2.01; O 1.79 2.21 1.66; O -2.23 -0.10 -2.53; In -2.03 2.02 -1.83; In -0.19 2.81 1.92; O -3.47 -0.42 0.20", "imaginary_wavenumber_cm⁻¹": 995}, "end": {"hydrogen_is": "a hydroxyl", "hydrogen": [{"nearest_O_Å": 0.992, "next_O_Å": 1.79, "between_those_O_Å": 2.65, "nearest_O's_metals": "Sn at 2.17 Å (4 O), In at 2.33 Å (6 O), In at 2.62 Å (5 O)", "Bader_charge_e": 0.59}], "trapped_electrons": {"of_the_highest_filled_level": "In with 4 O has 16% (and gains 0.51 e), Sn with 4 O has 12% (and gains 0.50 e)", "closest_of_those_metals": "In–Sn at 3.13 Å, against 3.50 in the perfect film"}}, "end_over_the_start_eV": {"r²SCAN": 0.03, "HSE06": 0.1, "DD-PBE0": 0.09, "HISS": 0.43, "HSE06, relaxed": 0.1}, "barrier_eV": {"r²SCAN": 1.23, "HSE06": 1.3, "DD-PBE0": 1.3, "HISS": 1.54, "HSE06, relaxed": 1.3}, "barrier's_range_across_methods": {"eV": 0.31, "percent_of_their_mean": 23}, "zero-point_change_eV": -0.09, "rates": {"100 °C": {"prefactor_THz": 150.0, "log10_of_the_rate_per_second": {"r²SCAN": -2.4, "HSE06": -3.4, "DD-PBE0": -3.3, "HISS": -6.6, "HSE06, relaxed": -3.4}, "range_in_decades": 4.2, "H's_rate_over_D's": 2.9}, "250 °C": {"prefactor_THz": 61.0, "log10_of_the_rate_per_second": {"r²SCAN": 2.0, "HSE06": 1.3, "DD-PBE0": 1.3, "HISS": -1.0, "HSE06, relaxed": 1.2}, "range_in_decades": 3.0, "H's_rate_over_D's": 2.0}, "400 °C": {"prefactor_THz": 42.0, "log10_of_the_rate_per_second": {"r²SCAN": 4.4, "HSE06": 3.9, "DD-PBE0": 3.9, "HISS": 2.1, "HSE06, relaxed": 3.9}, "range_in_decades": 2.3, "H's_rate_over_D's": 1.7}}}, {"hop": "H moves among the metals", "saddles_on_the_way": 2, "H_moves_Å": [3.65], "film's_change": {"furthest_move": "O by 2.06 Å", "move_over_0.5_Å": "3 O and 1 Sn", "bonds_broken": "3 In–O", "bonds_made": "2 In–O"}, "saddle": {"its_unstable_mode_moves_most": "H", "hydrogen": [{"nearest_O_Å": 1.846, "its_metals": "Sn at 1.75 Å (4 O)", "Bader_charge_e": -0.25}], "atoms_within_3.5_Å_of_the_moving_H_xyz": "H 0.00 0.00 0.00; Sn -1.44 0.79 0.60; O 1.78 -0.36 0.32; O -2.17 -0.91 -0.28; O 0.07 2.09 1.24; In 1.93 1.77 0.35; In 1.32 -1.16 2.21; O 0.98 -2.43 -1.66; In -1.25 -2.73 -1.00; O -2.41 0.16 2.24; O -0.32 0.26 -3.34; O 1.27 2.83 -1.37; O -2.63 2.19 -0.30; In 2.97 -1.58 -0.91", "imaginary_wavenumber_cm⁻¹": 438}, "end": {"hydrogen_is": "H on metal", "hydrogen": [{"nearest_O_Å": 2.385, "its_metals": "Sn at 1.74 Å (4 O), In at 2.27 Å (5 O)", "Bader_charge_e": -0.4}]}, "end_over_the_start_eV": {"r²SCAN": 0.38, "HSE06": 0.39, "DD-PBE0": 0.39, "HISS": 0.41, "HSE06, relaxed": 0.38}, "barrier_eV": {"r²SCAN": 1.96, "HSE06": 1.98, "DD-PBE0": 1.98, "HISS": 2.14, "HSE06, relaxed": 1.96}, "barrier's_range_across_methods": {"eV": 0.19, "percent_of_their_mean": 9}, "zero-point_change_eV": -0.04, "rates": {"100 °C": {"prefactor_THz": 40.0, "log10_of_the_rate_per_second": {"r²SCAN": -12.8, "HSE06": -13.2, "DD-PBE0": -13.1, "HISS": -15.4, "HSE06, relaxed": -12.9}, "range_in_decades": 2.5, "H's_rate_over_D's": 1.5}, "250 °C": {"prefactor_THz": 35.0, "log10_of_the_rate_per_second": {"r²SCAN": -5.3, "HSE06": -5.5, "DD-PBE0": -5.5, "HISS": -7.1, "HSE06, relaxed": -5.4}, "range_in_decades": 1.8, "H's_rate_over_D's": 1.4}, "400 °C": {"prefactor_THz": 33.0, "log10_of_the_rate_per_second": {"r²SCAN": -1.1, "HSE06": -1.3, "DD-PBE0": -1.3, "HISS": -2.5, "HSE06, relaxed": -1.2}, "range_in_decades": 1.4, "H's_rate_over_D's": 1.4}}}]}], "note_on_the_runs": "A run of rough relaxations has up to four, with the time of all and the steps of the longest.", "run_times": ["rough r²SCAN relaxations of a search, in our DFT code, 15 runs (155 atoms): 465 to 1,875 s each on 4 vCPUs (AMD EPYC, Intel Xeon).", "rough r²SCAN bands, with their saddles and descents, in our DFT code, 39 runs (155 atoms): 592 to 6,026 s each on 4 vCPUs (AMD EPYC, Intel Xeon).", "r²SCAN saddle search and single point, in our DFT code, 4 runs (155 atoms): 210 to 1,007 s each on 8 vCPUs (AMD EPYC, Intel Xeon).", "single points in HSE06, DD-PBE0, HISS, with the search for lower states, in our DFT code, 6 runs (155 atoms): 41 to 153 s each on one H100.", "HSE06 saddle search and single point, in our DFT code, 3 runs (155 atoms): 31 to 47 s each on one H100.", "r²SCAN relaxation and single point, in our DFT code, 3 runs (155 atoms): 175 to 284 s each on 8 vCPUs (AMD EPYC, Intel Xeon).", "HSE06 relaxation and single point, in our DFT code, 3 runs (155 atoms): 21 to 26 s each on one H100.", "the whole cell's rough r²SCAN force constants, by finite differences, in our DFT code, 4 runs (155 atoms): 178 to 234 s each on one H100."]}